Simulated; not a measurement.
{"formula": "La2CuIn", "space_group": "P4/mmm", "property": "orbital make-up of the electronic states", "method": {"name": "r²SCAN, with Löwdin's projections of the states", "program": "our DFT code", "known_error": "In our tests on 61 crystals, our DFT code and VASP agreed within 0.05 eV on a centre and 1 point on a share nine times in ten, but another choice of orbitals often changes a share by 10 to 60% of itself, and typically moves a centre by 0.1 eV, or by 0.3 for an early metal's d and 0.7 for a metal's p."}, "notes": ["Our DFT code projects the states on free atoms' orbitals, made orthogonal by Löwdin's method, and our own script averages over energy, so counts and shares are approximate.", "A shell's centre is the mean energy of the middle 80% of its filled states, over all its element's atoms, and its marks are the means around their 10% and 90% points. Its count includes its share of the bonds, so a formally empty shell has one too.", "Energies are from the Fermi level, and states are counted down to −12 eV, or −17 for La 5d, In 5s and In 5p. A shell may have gaps between its marks, so its centre is a mean and needn't be a level. Weight in a distant band can pull a mark far out, and the centre too.", "Densities of states are of both spins, and are converged to about 5%, except beside narrow peaks and in dips. Those at the Fermi level are averaged over about 0.1 eV, so beside a steep edge they take in its tail.", "The rest of the states lies in shells that aren't named, such as most elements' outer s, or in no orbital, as between the atoms. Most metals' empty p shells aren't projected on, so their neighbours' counts and shares take in part of that weight.", "The d shell of La is wide enough to take in part of the neighbours' states, so its weight in the filled states and at the Fermi level can be too high.", "The f shell of La is empty in the free atom, so its count is mixed in from other states, and its weight in the filled states and at the Fermi level depends much on the projection.", "These states are calculated without spin–orbit coupling, which would split In 5p."], "caution": "The crystal's structure or ground state is in some doubt; see the notes after the results.", "values": {"filled_shells": {"La 5d": {"electrons_per_atom": 2.3, "centre_eV": -1.72, "lower_mark_eV": -4.4, "upper_mark_eV": -0.2}, "La 4f": {"electrons_per_atom": 0.2, "centre_eV": -1.23, "lower_mark_eV": -3.3, "upper_mark_eV": -0.1}, "Cu 3d": {"electrons_per_atom": 9.7, "centre_eV": -2.98, "lower_mark_eV": -3.2, "upper_mark_eV": -2.7}, "In 5s": {"electrons_per_atom": 1.2, "centre_eV": -5.28, "lower_mark_eV": -6.3, "upper_mark_eV": -3.1}, "In 5p": {"electrons_per_atom": 2.0, "centre_eV": -1.44, "lower_mark_eV": -4.0, "upper_mark_eV": -0.3}}, "states_at_the_fermi_level_per_eV_per_atom": 0.8, "mean_states_per_eV_per_atom_in_ranges_from_the_fermi_level": {"−1.5 to 0 eV": 0.77, "−0.3 to 0 eV": 0.94, "0 to 0.3 eV": 0.9, "0 to 1.5 eV": 1.08}, "shares_at_the_fermi_level_percent": {"La 5d": 66, "In 5p": 13, "La 4f": 6, "Cu 3d": 4, "In 5s": 1, "the rest": 10}, "states_at_the_fermi_level_per_eV_per_atom_of_its_element": {"La 5d": 1.05, "La 4f": 0.1, "Cu 3d": 0.14, "In 5s": 0.047, "In 5p": 0.41}}, "structure": {"cell": {"a": 3.719, "c": 7.953}, "sites": [["La", "2g", 0, 0, 0.2225], ["Cu", "1c", 0.5, 0.5, 0], ["In", "1d", 0.5, 0.5, 0.5]], "relaxed_in": "r²SCAN", "starting_structure": "a guess, made by putting other elements into a structure that a learned potential had relaxed, and scaling its cell"}, "ground_state": {"method": "r²SCAN", "program": "our DFT code", "energy_above_hull_meV_per_atom": 65, "magnetic_order": "ferromagnetic", "kind_of_order_is_decided_in_this_method": false}, "notes_on_the_results": {"notes": ["Within 1.5 eV of the Fermi level the density of states, per eV and atom and averaged over about 0.1 eV, is highest (1.75) at the upper end of that range. Within 1.5 eV of the Fermi level it is lowest (0.50) at the lower end of that range.", "The remaining notes are on the crystal's structure and ground state.", "The magnetic order is undecided, since a rougher run with opposed spins, which are slight within the atomic spheres, ended near or below parallel spins and wasn't followed up. DFT often gives a metal weak moments that the real one lacks, so this one's may not be real."]}, "run_times": {"this_property": ["Our DFT code, r²SCAN single point with density of states, 2 runs (4 atoms, 2,916-point k-mesh for the density of states, spin-polarised): 23 s (500 k-points) and 38 s (1,372 k-points) on 16 vCPUs (AMD EPYC)."]}}